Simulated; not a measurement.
{"formula": "Li4VN3", "space_group": "Ibca", "property": "band gap", "method": {"name": "HSE06, without phonons or spin–orbit coupling, but for the values that name the coupling", "program": "dft", "known_error": "In our tests on 150 semiconductors to which it gave 1 to 4 eV, HSE06 missed the measured gap by 0.3 eV on average, and was up to about 1 eV too narrow in ionic ones."}, "notes": ["HSE06's band edges were sought on its k-mesh, at points where the ground state's bands lie at or near their edges, and where its own levels pointed to a narrower gap. So a place that symmetry doesn't fix is usually taken from those bands, and is only rough.", "Coordinates of k are in the reciprocal axes of the conventional cell."], "values": {"band_gap_eV": 3.06, "gap_type": "indirect", "valence_top_at": "near k = (0.36, 0.01, 0)", "conduction_bottom_at": "Γ", "least_direct_gap_eV": 3.15, "least_direct_gap_at": "Γ", "band_gap_with_spin_orbit_eV": 3.06}, "structure": {"cell": {"a": 4.781, "b": 9.319, "c": 13.487}, "sites": [["Li", "8c", 0.1109, 0, 0.25], ["Li", "8e", 0, 0.25, 0.2244], ["Li", "16f", 0.0384, 0.035, 0.0811], ["V", "8e", 0, 0.25, 0.419], ["N", "8d", 0.25, 0.356, 0], ["N", "16f", 0.1644, 0.1264, 0.8394]], "relaxed_in": "r²SCAN", "starting_structure": "a guess, made by putting other elements into another crystal's structure, and relaxing or resizing it with learned potentials"}, "ground_state": {"method": "r²SCAN", "program": "dft", "energy_above_hull_meV_per_atom": 0, "band_gap_eV": 2.26, "magnetic_order": "none"}, "notes_on_the_results": {"notes": ["Spin–orbit coupling doesn't change the gap in r²SCAN on this structure, and so is taken not to change HSE06's."]}, "run_times": {"this_property": ["HSE06 single point with band energies (32 atoms, 45 k-points, bands at 8 k-points): 48 s on 16 vCPUs (Intel Xeon).", "r²SCAN+SOC single point with band energies (32 atoms, 45 k-points, with a search for the band edges over many further k-points): 10 s on 16 vCPUs (AMD EPYC).", "Together these used 15 vCPU-minutes.", "Of these, the runs added for a study of the band edges with spin–orbit coupling (methods run: r²SCAN+SOC) used 2.7 vCPU-minutes.", "A calculation may also rest on runs that weren't added for it."]}}